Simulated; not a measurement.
{"formula": "K4GaBr7", "space_group": "C2", "property": "orbital make-up of the electronic states", "method": {"name": "r²SCAN+rVV10, with Löwdin's projections of the states", "program": "our DFT code", "known_error": "In our tests on 61 crystals, our DFT code and VASP agreed within 0.05 eV on a centre and 1 point on a share nine times in ten, but another choice of orbitals often changes a share by 10 to 60% of itself, and typically moves a centre by 0.1 eV, or by 0.3 for an early metal's d and 0.7 for a metal's p."}, "notes": ["Our DFT code projects the states on free atoms' orbitals, made orthogonal by Löwdin's method, and our own script averages over energy, so counts and shares are approximate.", "A shell's centre is the mean energy of the middle 80% of its filled states, over all its element's atoms, and its marks are the means around their 10% and 90% points. Its count includes its share of the bonds, so a formally empty shell has one too.", "Energies are from the valence-band top, and states are counted down to −17 eV. A shell may have gaps between its marks, so its centre is a mean and needn't be a level. Weight in a distant band can pull a mark far out, and the centre too.", "The shares of the highest filled and the lowest empty state are means over any states that are degenerate with them. Those within 0.3 eV can differ, since a flatter band nearby can outweigh that state.", "The rest of the states lies in shells that aren't named, such as most elements' outer s, or in no orbital, as between the atoms. Most metals' empty p shells aren't projected on, so their neighbours' counts and shares take in part of that weight.", "These states are calculated without spin–orbit coupling, which would split Br 4p.", "The remaining notes are on the crystal's structure and ground state.", "The gap of a halide in r²SCAN+rVV10 is typically 25 to 35% too narrow, by our tests."], "values": {"filled_shells": {"K 3p": {"electrons_per_atom": 6.0, "centre_eV": -12.03, "lower_mark_eV": -12.2, "upper_mark_eV": -11.8}, "Ga 4s": {"electrons_per_atom": 1.0, "centre_eV": -7.09, "lower_mark_eV": -14.7, "upper_mark_eV": -5.8}, "Ga 4p": {"electrons_per_atom": 1.6, "centre_eV": null, "lower_mark_eV": null, "upper_mark_eV": -2.6}, "Br 4p": {"electrons_per_atom": 5.6, "centre_eV": -1.26, "lower_mark_eV": -3.1, "upper_mark_eV": -0.3}}, "shares_within_0.3_eV_of_the_valence_band_top_percent": {"Br 4p": 98, "the rest": 2}, "shares_within_0.3_eV_of_the_conduction_band_bottom_percent": {"Ga 4s": 44, "Br 4p": 42, "the rest": 13}, "shares_of_the_highest_filled_state_percent": {"Br 4p": 99, "the rest": 1}, "shares_of_the_lowest_empty_state_percent": {"Ga 4s": 37, "Br 4p": 35, "the rest": 27}}, "structure": {"cell": {"a": 14.254, "b": 6.56, "c": 9.858, "beta": 114.35}, "sites": [["K", "4c", 0.1094, 0, 0.7836], ["K", "4c", 0.1426, 0.4882, 0.4888], ["Ga", "2a", 0, 0.5, 0], ["Br", "2a", 0, 0.8535, 0], ["Br", "4c", 0.0855, 0.4977, 0.7892], ["Br", "4c", 0.1269, 0.9851, 0.4705], ["Br", "4c", 0.1463, 0.329, 0.1621]], "relaxed_in": "r²SCAN+rVV10", "starting_structure": "a guess, made by putting other elements into a known structure and scaling its cell"}, "ground_state": {"method": "r²SCAN+rVV10", "program": "our DFT code", "energy_above_hull_meV_per_atom": 79, "magnetic_order": "none"}, "notes_on_the_results": {"notes": ["Part of Ga 4p lies far down, among the s bands, which pull its lower mark down to −14.4 eV, and can pull its centre too, which comes out at −6.39 eV, so neither is given as a value.", "The highest energy at which K 3p holds most of the states is −11.68 eV, and the next band begins 5.80 eV above that."]}, "run_times": {"this_property": ["Our DFT code, r²SCAN+rVV10 single point with density of states (12 atoms, 75 k-points, 700-point k-mesh for the density of states): 2.2 min on 16 vCPUs (Intel Xeon)."]}}